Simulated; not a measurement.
{"series": "Local modes of an atom on a site of N in wurtzite GaN", "what_changes": "the atom, with its charge", "about": "These values are gathered from the members' own records, and the series may have further members that aren't given here. A pair of members is compared in the methods that have both. The methods disagree on it if two put it in opposite orders, each by more than any stated margin, and it's otherwise too close to tell if one is within that margin. Signs are counted likewise. A percentage is null where the mean size is within the margin. Agreement between methods doesn't show that they're right.", "quantities": [{"quantity": "the harmonic wavenumber of the highest local vibrational mode of the defect's light atoms and their neighbours, in cm⁻¹", "methods_and_checks": ["Plane-wave PAW DFT in VASP, by finite displacements, in cells of 64 to 224 sites. Each method relaxes the defect itself, on one fixed lattice. A mode counts as local only outside the host's phonon bands, so a defect with none may still vibrate faster than one whose mode lies in a gap between them. Another method's value is for the mode that is highest in r²SCAN, though it may not be that method's own highest. It's r²SCAN's value times their ratio, which may be from a smaller cell or fewer k-points. A small v is a vacancy. For modes of heavier atoms, r²SCAN passed a check against 45 measured lines in semiconductors, with none in an oxide. It found no mode for one. Its harmonic values of the rest were 2.0% off on average and 9% at worst, and its changes between defects in one host were 8% off, with the right sign in 269 of the 270 that were over 3%. HSE06 was about 2% off, and PBEsol and RPBE 3 to 4% too low."], "members": [{"member": "O_N(+1)", "note": "In r²SCAN it lies in the gap between the host's phonon bands, from 342 to 538 cm⁻¹. The light atom with the largest share is O (86%), which is nearest to Ga at 2.03 Å and Ga at 2.03 Å.", "r²SCAN": 434.0, "HSE06": 428.0, "PBEsol": 417.0, "RPBE": 430.0}, {"member": "F_N(+2)", "note": "In r²SCAN no such mode was found."}, {"member": "F_N(0)", "note": "In r²SCAN it lies in the gap between the host's phonon bands, from 342 to 538 cm⁻¹. The light atom with the largest share is F (78%), which is nearest to Ga at 1.94 Å and Ga at 1.96 Å.", "r²SCAN": 429.0, "HSE06": 418.0, "PBEsol": 401.0, "RPBE": 414.0}, {"member": "Si_N(-1)", "note": "In r²SCAN it lies in the gap between the host's phonon bands, from 342 to 538 cm⁻¹. The light atom with the largest share is Si (66%), which is nearest to Ga at 2.19 Å and Ga at 2.19 Å.", "r²SCAN": 517.0, "HSE06": 516.0, "PBEsol": 501.0, "RPBE": 511.0}, {"member": "Si_N(0)", "note": "In r²SCAN it lies in the gap between the host's phonon bands, from 342 to 538 cm⁻¹. The light atom with the largest share is Si (69%), which is nearest to Ga at 2.21 Å and Ga at 2.22 Å.", "r²SCAN": 493.0, "HSE06": 509.0, "PBEsol": 479.0, "RPBE": 487.0}, {"member": "P_N(0)", "note": "In r²SCAN it lies in the gap between the host's phonon bands, from 342 to 538 cm⁻¹. The light atom with the largest share is P (73%), which is nearest to Ga at 2.20 Å and Ga at 2.20 Å.", "r²SCAN": 480.0, "HSE06": 479.0, "PBEsol": 466.0, "RPBE": 474.0}, {"member": "S_N(+1)", "note": "In r²SCAN it lies in the gap between the host's phonon bands, from 342 to 538 cm⁻¹. The light atom with the largest share is S (77%), which is nearest to Ga at 2.25 Å and Ga at 2.25 Å.", "r²SCAN": 405.0, "HSE06": 402.0, "PBEsol": 393.0, "RPBE": 401.0}, {"member": "Cl_N(+2)", "note": "In r²SCAN no such mode was found."}], "agreement": {"margin": 10.0, "all methods": {"on_each_member's_sign": {"agree": 6, "disagree": 0}, "on_each_pair's_order": {"agree": 12, "disagree": 0, "too_close_to_tell": 3}}, "HSE06 against r²SCAN": {"on_each_member's_sign": {"agree": 6, "disagree": 0}, "on_each_pair's_order": {"agree": 13, "disagree": 0, "too_close_to_tell": 2}, "mean_difference": -1.0, "mean_absolute_difference_as_percent_of_the_mean_size": 1.4, "mean_absolute_difference_in_changes_between_members_as_percent_of_their_mean_size": 19.0}, "PBEsol against r²SCAN": {"on_each_member's_sign": {"agree": 6, "disagree": 0}, "on_each_pair's_order": {"agree": 13, "disagree": 0, "too_close_to_tell": 2}, "mean_difference": -16.8, "mean_absolute_difference_as_percent_of_the_mean_size": 3.7, "mean_absolute_difference_in_changes_between_members_as_percent_of_their_mean_size": 11.4}, "RPBE against r²SCAN": {"on_each_member's_sign": {"agree": 6, "disagree": 0}, "on_each_pair's_order": {"agree": 14, "disagree": 0, "too_close_to_tell": 1}, "mean_difference": -6.83, "mean_absolute_difference_as_percent_of_the_mean_size": 1.5, "mean_absolute_difference_in_changes_between_members_as_percent_of_their_mean_size": 7.6}}}]}